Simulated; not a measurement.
{"material": "Fm-3m PbS(110) on Fd-3m La₂Zr₂O₇(110)", "family": "junctions of semiconductors and insulators", "design": {"substrate": "La2Zr2O7", "film": "PbS", "fit": 1}, "method": "One abrupt interface between two stoichiometric slabs in vacuum, at 0 K, with the film strained to the substrate. Indices are on the axes of each space group's standard setting. Each crystal was relaxed beforehand in r²SCAN+rVV10 in VASP. The learned potential PET-MAD ranked its faces and endings, and with D3 chose the arrangement, and but for magnetic metals and some other magnets set the film's thinning and inner displacements and each slab's far face, which DFT holds as they are. r²SCAN+rVV10 in our DFT code (PAW, 480 eV, dipole correction) relaxed up to 6 Å on each side of the interface, and the same atoms of each slab alone, for up to three pairs of endings. The values are those of the pair with the highest work of separation less the cost of its two cuts, which is the potential's less what the bare slabs gain in DFT. Band edges are those of the unstrained bulk crystals in HSE06, plus any spin–orbit shift, lined up by the atoms' potentials in each slab's middle, and followed to the interface along any field there. The spin–orbit shifts of PbS are HSE06's own, on that build. They're how far the whole zone's edges move, against the mean potential, when the coupling is turned on. The spin–orbit shifts of La₂Zr₂O₇ are from r²SCAN in VASP.", "check_against_measurements": {"summary": "The valence offsets were compared with published measurements on 103 pairs, whatever face was measured, and the conduction offsets on 40, many of them derived from measured gaps. They were 0.91 and 0.93 eV off (root mean square). Half of the valence offsets were within 0.38 eV, but 19 missed by over 1 eV, and the worst by 3.9 eV. Sorted afterwards, those with a face that is said to be made neutral by a partly filled plane, or with a warning of a field, did no better than predicting no change, and those with a gap of over 6 eV were about 1.2 eV off. The work and the dipole are unchecked. About a fifth of the library was added after this comparison: most of its magnets, ordered alloys and semimetals, every crystal of over 24 atoms, and those with Pr, Nd or a noble gas.", "properties": {"valence offset": {"bar": "missed, with a mean error in a change of 0.92 eV, against a bar of 0.35 and 1.76 for predicting no change", "least_change_taken_as_resolved": "0.95 eV"}, "conduction offset": {"bar": "missed, with a mean error in a change of 0.70 eV, against a bar of 0.35 and 1.42 for predicting no change", "least_change_taken_as_resolved": "0.95 eV"}}}, "known_limit": "Our DFT code often warns that a k-mesh, which is shifted off Γ, lacks the crystal's symmetry. For 107 bulk crystals with that warning, the HSE06 gaps were within 0.1 eV of VASP's. Its effect on the slabs is untested.", "warnings": ["Nothing tests how far the two crystals would react in time, or whether this interface could be grown. Other faces, endings or oxygen contents can give very different values."], "caution": "Some of these results are doubtful; see the notes after them.", "substrate": {"formula": "La2Zr2O7", "space_group": "Fd-3m", "lattice_lengths_A": [10.784, 10.784, 10.784], "face": "(110)", "cells_in_the_ending": 1, "outer_planes_before_relaxing": "O₂, LaZr at 0.3 Å, O₂ at 0.7 Å, La₂Zr₂O₆ at 2.2 Å (the cut goes through a plane of O₄, and leaves it partly filled, with O₂)", "on_the_relaxed_bare_face": "each element's outermost atom lies at a depth of 0.0 Å for O, 0.2 Å for La and 0.3 Å for Zr", "hse06_gap_eV": 5.55, "r2scan_rvv10_gap_without_spin_orbit_coupling_eV": 4.49, "spin_orbit_coupling_included": true, "bare_ionisation_energy_eV": 6.64, "bare_electron_affinity_eV": 1.1}, "film": {"formula": "PbS", "space_group": "Fm-3m", "lattice_lengths_A": [5.944, 5.944, 5.944], "face": "(110)", "cells_in_the_ending": 1, "outer_planes_before_relaxing": "PbS, PbS at 2.1 Å", "on_the_relaxed_bare_face": "each element's outermost atom lies at a depth of 0.0 Å for Pb and 0.1 Å for S", "note": "The lattice lengths are the unstrained crystal's, and the bare levels the strained film's.", "hse06_gap_eV": 0.3, "r2scan_rvv10_gap_without_spin_orbit_coupling_eV": 0.59, "spin_orbit_coupling_included": true, "bare_ionisation_energy_eV": 4.62, "bare_electron_affinity_eV": 4.31}, "fit": "3 cells of PbS(110) on 1 of La₂Zr₂O₇(110), with [1-1-2] along [1-10], in 82.2 Å² and 176 atoms; the film is strained by +4.7% and +4.7% in the plane and −3.8% along its normal", "values": {"valence_offset_eV": 2.24, "conduction_offset_eV": -3.01, "work_of_separation_J_per_m2": 0.57, "shortest_distance_across_A": 2.22, "interface_dipole_eV": 0.21, "alignment": "straddling (type I), with the lower conduction edge in PbS and the higher valence edge in PbS"}, "standard_errors": {}, "definitions": {"valence_offset_eV": "The film's valence edge less the substrate's.", "conduction_offset_eV": "The film's conduction edge less the substrate's.", "work_of_separation_J_per_m2": "The energy to part the interface into two relaxed slabs, with the film still strained.", "shortest_distance_across_A": "The shortest distance between an atom of the substrate and one of the film.", "interface_dipole_eV": "How far joining raises the film's levels against the substrate's, from where a common vacuum level puts them."}, "search": ["the learned potential PET-MAD, with D3's dispersion, relaxed 32 placings, and has a work of separation of 0.57 J/m² for this one", "La₂Zr₂O₇ ends, before relaxing and in one cell of its face, in O₂, LaZr at 0.3 Å, O₂ at 0.7 Å, La₂Zr₂O₆ at 2.2 Å (the cut goes through a plane of O₄, and leaves it partly filled, with O₂)", "PbS ends, before relaxing and in one cell of its face, in PbS, PbS at 2.1 Å"], "other_endings": [], "bonding": "shortest distance across 2.22 Å (Pb–O, the film's atom first); contacts within 1.17 times their covalent radii and 0.7 Å of both atoms' shortest: Pb–O 2.4 per nm² at 2.22–2.24 Å, S–Zr 2.4 per nm² at 2.70–3.04 Å, S–La 4.9 per nm² at 3.03–3.61 Å", "structure": {"cell_A": [[7.625, 0.0, 0.0], [0.0, 10.784, 0.0], [0.0, 0.0, 56.0]], "symbols": "O O La Zr O O La La Zr Zr O O O O O O O O O O La La Zr Zr O O O O La La Zr Zr O O O O O O O O O O La La Zr Zr O O O O La La Zr Zr O O O O O O O O O O La La Zr Zr O O O O La La Zr Zr O O O O O O O O O O La La Zr Zr O O O O La La Zr Zr O O O O O O O O La Zr O O Pb S Pb S Pb S Pb S Pb S Pb S Pb S Pb S Pb S Pb S Pb S Pb S Pb S Pb S Pb S Pb S Pb S Pb S Pb S Pb S Pb S Pb S Pb S Pb S Pb S Pb S Pb S Pb S Pb S Pb S Pb S Pb S Pb S", "substrate_atoms": 110, "positions_from_the_learned_potential_A": [[5.93, 8.13, 7.43], [1.7, 8.14, 7.43], [3.81, 9.62, 7.66], [7.62, 9.26, 7.75], [1.49, 0.01, 7.98], [6.13, 0.01, 7.98], [1.93, 6.74, 9.43], [5.7, 6.74, 9.43], [1.81, 1.2, 9.6], [5.82, 1.2, 9.6], [3.81, 8.34, 9.47], [0.0, 5.55, 9.58], [0.0, 2.13, 9.52], [3.81, 0.68, 9.3], [0.0, 8.57, 9.59], [3.81, 5.23, 9.51], [1.6, 10.75, 11.12], [2.25, 2.71, 10.97], [5.37, 2.71, 10.97], [6.03, 10.75, 11.12], [7.62, 4.05, 11.27], [3.81, 9.31, 11.51], [7.62, 9.36, 11.5], [3.81, 4.12, 11.28], [6.03, 8.11, 11.76], [5.38, 5.39, 11.79], [2.24, 5.39, 11.78], [1.6, 8.11, 11.76], [5.72, 1.35, 13.32], [1.91, 1.35, 13.32], [5.72, 6.74, 13.32], [1.91, 6.74, 13.32], [0.0, 2.7, 13.32], [3.81, 0.0, 13.32], [3.81, 7.63, 13.32], [0.0, 5.85, 13.32], [3.81, 3.16, 13.32], [0.0, 10.32, 13.32], [5.39, 5.39, 14.9], [6.05, 8.09, 14.9], [1.58, 8.09, 14.9], [2.23, 5.39, 14.9], [3.81, 9.44, 15.23], [0.0, 4.04, 15.23], [3.81, 4.04, 15.23], [0.0, 9.44, 15.23], [2.23, 2.7, 15.55], [1.58, 0.0, 15.55], [6.05, 0.0, 15.55], [5.39, 2.7, 15.55], [1.91, 6.74, 17.13], [5.72, 6.74, 17.13], [1.91, 1.35, 17.13], [5.72, 1.35, 17.13], [3.81, 8.09, 17.13], [0.0, 5.39, 17.13], [0.0, 2.23, 17.13], [3.81, 0.46, 17.13], [0.0, 8.55, 17.13], [3.81, 4.93, 17.13], [1.58, 0.0, 18.71], [2.23, 2.7, 18.71], [5.39, 2.7, 18.71], [6.05, 0.0, 18.71], [0.0, 4.04, 19.04], [3.81, 9.44, 19.04], [0.0, 9.44, 19.04], [3.81, 4.04, 19.04], [6.05, 8.09, 19.37], [5.39, 5.39, 19.37], [2.23, 5.39, 19.37], [1.58, 8.09, 19.37], [5.72, 1.35, 20.94], [1.91, 1.35, 20.94], [5.72, 6.74, 20.94], [1.91, 6.74, 20.94], [0.0, 2.7, 20.94], [3.81, 0.0, 20.94], [3.81, 7.63, 20.94], [0.0, 5.85, 20.94], [3.81, 3.16, 20.94], [0.0, 10.32, 20.94], [5.41, 5.39, 22.48], [6.03, 8.11, 22.51], [1.56, 8.26, 22.27], [2.29, 5.42, 22.5], [3.7, 9.23, 22.77], [0.06, 4.11, 22.96], [3.82, 4.1, 22.95], [0.03, 9.43, 22.83], [2.2, 2.78, 23.29], [1.6, 0.06, 23.25], [5.91, 10.74, 23.11], [5.38, 2.68, 23.18], [2.14, 6.31, 25.47], [5.8, 6.76, 24.61], [1.77, 1.41, 24.81], [5.75, 1.23, 24.6], [3.7, 8.15, 24.86], [0.12, 5.5, 24.76], [7.52, 2.16, 24.79], [3.79, 1.04, 25.23], [0.11, 8.51, 24.66], [3.96, 5.08, 24.78], [1.5, 10.66, 26.13], [5.96, 10.49, 26.01], [3.68, 9.69, 26.58], [7.57, 9.28, 26.49], [6.33, 7.66, 26.84], [1.63, 8.18, 27.19], [6.14, 4.96, 48.57], [1.44, 2.87, 48.52], [2.57, 4.77, 46.76], [7.59, 6.63, 46.82], [6.32, 4.83, 44.51], [1.57, 2.79, 44.49], [2.65, 4.73, 42.55], [0.11, 6.53, 42.55], [6.46, 4.73, 40.53], [1.38, 2.93, 40.53], [2.65, 4.73, 38.51], [0.11, 6.53, 38.51], [6.46, 4.73, 36.49], [1.38, 2.93, 36.49], [2.65, 4.73, 34.47], [0.11, 6.53, 34.47], [6.36, 4.8, 32.36], [1.57, 2.8, 32.41], [2.85, 5.02, 30.33], [7.37, 6.71, 30.35], [6.37, 5.75, 28.02], [1.96, 3.3, 27.11], [1.06, 8.55, 48.57], [3.98, 6.47, 48.52], [5.11, 8.37, 46.76], [2.5, 10.22, 46.82], [1.24, 8.43, 44.51], [4.11, 6.38, 44.49], [5.19, 8.32, 42.55], [2.65, 10.12, 42.55], [1.38, 8.32, 40.53], [3.92, 6.53, 40.53], [5.19, 8.32, 38.51], [2.65, 10.12, 38.51], [1.38, 8.32, 36.49], [3.92, 6.53, 36.49], [5.19, 8.32, 34.47], [2.65, 10.12, 34.47], [1.27, 8.36, 32.76], [4.04, 6.42, 32.41], [5.45, 8.69, 30.44], [3.29, 0.4, 29.16], [1.74, 8.55, 29.39], [3.89, 6.57, 28.35], [3.6, 1.36, 48.57], [6.52, 10.06, 48.52], [0.03, 1.18, 46.76], [5.04, 3.03, 46.82], [3.78, 1.24, 44.51], [6.65, 9.98, 44.49], [0.11, 1.13, 42.55], [5.19, 2.93, 42.55], [3.92, 1.13, 40.53], [6.46, 10.12, 40.53], [0.11, 1.13, 38.51], [5.19, 2.93, 38.51], [3.92, 1.13, 36.49], [6.46, 10.12, 36.49], [0.11, 1.13, 34.47], [5.19, 2.93, 34.47], [3.93, 1.49, 32.23], [6.65, 9.91, 32.61], [0.94, 1.85, 29.33], [5.03, 3.37, 30.29], [4.37, 2.46, 27.7], [7.21, 10.22, 28.99]], "relaxed_positions_A": [[5.93, 8.13, 7.43], [1.7, 8.14, 7.43], [3.81, 9.62, 7.66], [7.62, 9.26, 7.75], [1.49, 0.01, 7.98], [6.13, 0.01, 7.98], [1.93, 6.74, 9.43], [5.7, 6.74, 9.43], [1.81, 1.2, 9.6], [5.82, 1.2, 9.6], [3.81, 8.34, 9.47], [0.0, 5.55, 9.58], [0.0, 2.13, 9.52], [3.81, 0.68, 9.3], [0.0, 8.57, 9.59], [3.81, 5.23, 9.51], [1.6, 10.75, 11.12], [2.25, 2.71, 10.97], [5.37, 2.71, 10.97], [6.03, 10.75, 11.12], [7.62, 4.05, 11.27], [3.81, 9.31, 11.51], [7.62, 9.36, 11.5], [3.81, 4.12, 11.28], [6.03, 8.11, 11.76], [5.38, 5.39, 11.79], [2.24, 5.39, 11.78], [1.6, 8.11, 11.76], [5.72, 1.35, 13.32], [1.91, 1.35, 13.32], [5.72, 6.74, 13.32], [1.91, 6.74, 13.32], [0.0, 2.7, 13.32], [3.81, 0.0, 13.32], [3.81, 7.63, 13.32], [0.0, 5.85, 13.32], [3.81, 3.16, 13.32], [0.0, 10.32, 13.32], [5.39, 5.39, 14.9], [6.05, 8.09, 14.9], [1.58, 8.09, 14.9], [2.23, 5.39, 14.9], [3.81, 9.44, 15.23], [0.0, 4.04, 15.23], [3.81, 4.04, 15.23], [0.0, 9.44, 15.23], [2.23, 2.7, 15.55], [1.58, 0.0, 15.55], [6.05, 0.0, 15.55], [5.39, 2.7, 15.55], [1.91, 6.74, 17.13], [5.72, 6.74, 17.13], [1.91, 1.35, 17.13], [5.72, 1.35, 17.13], [3.81, 8.09, 17.13], [0.0, 5.39, 17.13], [0.0, 2.23, 17.13], [3.81, 0.46, 17.13], [0.0, 8.55, 17.13], [3.81, 4.93, 17.13], [1.58, 0.0, 18.71], [2.23, 2.7, 18.71], [5.39, 2.7, 18.71], [6.05, 0.0, 18.71], [0.0, 4.04, 19.04], [3.81, 9.44, 19.04], [0.0, 9.44, 19.04], [3.81, 4.04, 19.04], [6.05, 8.09, 19.37], [5.39, 5.39, 19.37], [2.23, 5.39, 19.37], [1.58, 8.09, 19.37], [5.72, 1.35, 20.94], [1.91, 1.35, 20.94], [5.72, 6.74, 20.94], [1.91, 6.74, 20.94], [0.0, 2.7, 20.94], [3.81, 0.0, 20.94], [3.81, 7.63, 20.94], [0.0, 5.85, 20.94], [3.81, 3.16, 20.94], [0.0, 10.32, 20.94], [5.42, 5.39, 22.5], [6.03, 8.11, 22.52], [1.55, 8.25, 22.29], [2.29, 5.42, 22.52], [3.7, 9.23, 22.76], [0.06, 4.11, 22.95], [3.82, 4.1, 22.95], [0.02, 9.43, 22.82], [2.2, 2.77, 23.29], [1.62, 0.05, 23.25], [5.91, 10.74, 23.13], [5.39, 2.68, 23.19], [2.13, 6.31, 25.45], [5.8, 6.77, 24.61], [1.78, 1.4, 24.8], [5.75, 1.24, 24.61], [3.71, 8.16, 24.86], [0.11, 5.5, 24.77], [7.53, 2.15, 24.82], [3.79, 1.1, 25.3], [0.09, 8.52, 24.66], [3.96, 5.07, 24.8], [1.51, 10.65, 26.13], [5.96, 10.5, 26.04], [3.69, 9.69, 26.58], [7.58, 9.28, 26.49], [6.33, 7.68, 26.86], [1.64, 8.17, 27.19], [6.13, 4.95, 48.53], [1.43, 2.86, 48.48], [2.56, 4.76, 46.72], [7.58, 6.62, 46.78], [6.31, 4.82, 44.47], [1.56, 2.78, 44.45], [2.64, 4.72, 42.51], [0.1, 6.52, 42.51], [6.45, 4.72, 40.49], [1.37, 2.92, 40.49], [2.64, 4.72, 38.47], [0.1, 6.52, 38.47], [6.45, 4.72, 36.45], [1.37, 2.92, 36.45], [2.64, 4.72, 34.43], [0.1, 6.52, 34.43], [6.34, 4.81, 32.32], [1.54, 2.78, 32.38], [2.83, 5.0, 30.31], [7.37, 6.69, 30.35], [6.4, 5.75, 27.99], [1.89, 3.31, 27.16], [1.05, 8.54, 48.53], [3.97, 6.46, 48.48], [5.1, 8.36, 46.72], [2.49, 10.21, 46.78], [1.23, 8.42, 44.47], [4.1, 6.37, 44.45], [5.18, 8.31, 42.51], [2.64, 10.11, 42.51], [1.37, 8.31, 40.49], [3.91, 6.52, 40.49], [5.18, 8.31, 38.47], [2.64, 10.11, 38.47], [1.37, 8.31, 36.45], [3.91, 6.52, 36.45], [5.18, 8.31, 34.43], [2.64, 10.11, 34.43], [1.24, 8.38, 32.72], [4.0, 6.44, 32.41], [5.43, 8.69, 30.41], [3.3, 0.4, 29.19], [1.77, 8.5, 29.38], [3.91, 6.55, 28.36], [3.59, 1.35, 48.53], [6.52, 10.05, 48.48], [0.02, 1.17, 46.72], [5.04, 3.02, 46.78], [3.77, 1.23, 44.47], [6.64, 9.97, 44.45], [0.1, 1.12, 42.51], [5.18, 2.92, 42.51], [3.91, 1.12, 40.49], [6.45, 10.11, 40.49], [0.1, 1.12, 38.47], [5.18, 2.92, 38.47], [3.91, 1.12, 36.45], [6.45, 10.11, 36.45], [0.1, 1.12, 34.43], [5.18, 2.92, 34.43], [3.93, 1.47, 32.18], [6.59, 9.93, 32.59], [0.92, 1.83, 29.39], [5.01, 3.34, 30.31], [4.32, 2.51, 27.65], [7.26, 10.19, 29.01]], "largest_force_eV_per_A": 0.019}, "notes_on_the_results": {"warnings": ["La₂Zr₂O₇'s bare levels, and so the dipole, are those of its partly filled plane, and may be far from a real surface's. So may the line-up, where the crystals hardly bond.", "Spin–orbit coupling may close or invert PbS's gap, so its edges may be out by a few tenths of an eV.", "The joined cell has rearranged, moving an atom of S in PbS by 1.7 Å, and another search could end elsewhere.", "The comparison with measurements had no search of the whole zone, and took every spin–orbit shift from r²SCAN, so it doesn't test how the edges of PbS are found here."]}, "run_times": ["structure search with the learned potential PET-MAD and D3 (176 atoms): 445 s on 16 vCPUs (Intel Xeon).", "r²SCAN+rVV10 potentials and edges of a bulk crystal in our DFT code, 2 runs (2 to 22 atoms): 5 to 9 s each on 16 vCPUs (AMD EPYC).", "HSE06 band edges of a bulk crystal in our DFT code (22 atoms): 13 s on 60 vCPUs (AMD EPYC).", "HSE06 band edges of a bulk crystal in our DFT code (2 atoms): 8 s on 16 vCPUs (AMD EPYC).", "r²SCAN+rVV10 relaxation of a slab in our DFT code, 3 runs (66 to 176 atoms): 67 to 413 s each on 16 vCPUs (AMD EPYC).", "r²SCAN+rVV10 single point of a slab in our DFT code, 3 runs (66 to 176 atoms): 57 to 255 s each on 16 vCPUs (AMD EPYC, Intel Xeon).", "HSE06 band edges of La₂Zr₂O₇, at listed points and over the zone, in our DFT code (22 atoms): 28 s on 16 vCPUs (AMD EPYC).", "HSE06 band edges of PbS, at listed points and over the zone, in our DFT code (2 atoms): 9 s on 16 vCPUs (AMD EPYC).", "HSE06 band edges of PbS over the zone, without and with spin–orbit coupling, each started from r²SCAN, in our DFT code (2 atoms): 54 s on 16 vCPUs (Intel Xeon)."]}